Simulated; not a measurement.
{"property": "nucleation of a metal on a surface: a small cluster, flat against heaped", "metal": "Pd", "atoms": 5, "substrate": "bare Si(100), with buckled dimers (p(2×2))", "series": ["Pd clusters on bare Si(100), with buckled dimers (p(2×2)), by the number of atoms", "Clusters of 5 atoms on bare Si(100), with buckled dimers (p(2×2)), by the metal", "Clusters of 5 Pd atoms, by the substrate"], "slab": "The slab was cut from the bulk crystal, with 7 atomic layers and an H-capped back. The lowest 2 layers and their H are held. Its cell has 72 atoms. The p(2×2) buckling stands in for the real face's closely related c(4×2).", "method": "Plane-wave PAW DFT, with a dipole correction, a 2×2 k-mesh shifted off Γ and 0.03 eV of Gaussian smearing, from which the energies are extrapolated to none. r²SCAN+rVV10 (cutoff 510 eV) chose the structures. PBEsol (510 eV) and rev-vdW-DF2 (510 eV) relaxed those again wherever they give a value, with no wider search. All are on r²SCAN+rVV10's lattice. In the DFT code each final energy had a search for lower electronic states with collinear spins, which doesn't try every magnetic order. There is no spin–orbit, zero-point or thermal term, and no vibrations were calculated. The free atom is in each method's lowest state, which needn't be the real atom's.", "search": "The learned potentials PET-MAD-S v1.6.0 and PET-OMat-S v1.0.0 (with D3) and a third one relaxed 570 random, grown and altered starts, some of them as deep as the lone adatom, and any that split or came within 4.3 Å of its periodic image was dropped. r²SCAN+rVV10 at 450 eV on a 1×1 k-mesh shifted off Γ began to relax 35 of their low structures, and went on with 9, of which 5 had the full settings. A potential also chose some of the relaxations' steps, but every structure here ends on DFT's own forces (at most 0.06 eV/Å, or 0.08 in the other relaxed methods).", "definitions": "A cluster is heaped if an atom sits on top of others, or stands over 1.2 Å above one and clearly further from the slab, so an upright one counts. Any other is called flat, and can be tilted, puckered or even three-dimensional. Either may be a saddle. One under which a bond of the slab has parted counts apart, as reacted. Reactions, alloying and defects weren't searched for. But for their difference, the energies are of the lower of flat and heaped, and a positive binding is a gain.", "known_errors": "This method missed our own marks against measurements. In r²SCAN+rVV10, dimers' binding on metals had a median error of 47% (0.09 eV; always guessing the measured median gives 34%), too strong in 6 of 14, with the right sign in 10 of 11 changes over 0.1 eV. Lone atoms' binding, nearly all on metals, had a median error of 26% (0.53 eV; always guessing the measured median gives 15%), too strong in 21 of 26, with the right sign in 48 of 62 changes over 0.1 eV. Whether the flat cluster of six is the lower gave the observed wetting in 50 of 59 pairs, and wrongly said 'wets' in 9 and 'does not wet' in 0, while guessing that metals alone are wetted gets 50. No nitride, silica or passivated face was among these. A search of twice the effort from another seed, on 25 random pairs of this sort, ended over 0.1 eV lower for 8 of 129 structures and as much higher for 1 (by at most 1.2 eV, or 11% of that one's binding against free atoms). It found 6 forms that the first hadn't, and missed 3. With a denser mesh (and a metal one layer thicker) or a wider sheet, the binding per atom of 12 clusters of four against free atoms moved by at most 0.09 eV (2%). Heaped less flat moved by at most 0.11 eV (10% of its mean size), but for one case whose new search missed the lowest heap, by 2.0 eV.", "doubts": ["Bulk Pd is magnetic in r²SCAN+rVV10, which the real metal isn't.", "Some of these results are doubtful; see the notes after them."], "note": "Its flat form's atoms differ in height by 1.3 Å, so that form isn't a level layer. Its heaped form reaches 2.3 Å deeper than the flat one, into the surface or a hollow of it, and so isn't a mound on top.", "energies_eV": {"heaped less flat, for the whole cluster (positive if flat is lower)": {"r²SCAN+rVV10": 0.26, "rev-vdW-DF2": 0.23}, "binding per atom, against lone adatoms": {"r²SCAN+rVV10": 0.2, "rev-vdW-DF2": 0.24}, "binding of the last atom, against a lone adatom": {"r²SCAN+rVV10": 0.05, "rev-vdW-DF2": 0.38}, "energy per atom over the bulk metal": {"r²SCAN+rVV10": -0.1, "rev-vdW-DF2": -0.1}, "binding per atom, against free atoms": {"r²SCAN+rVV10": 4.54, "rev-vdW-DF2": 4.13}, "binding against two clusters, of 3 and 2 atoms": {"r²SCAN+rVV10": 0.73, "rev-vdW-DF2": 0.71}}, "agreement_on_the_sign": {"heaped less flat, for the whole cluster (positive if flat is lower)": "all 2 methods agree", "binding per atom, against lone adatoms": "all 2 methods agree"}, "changes_of_form": ["In PBEsol the flat cluster reacted with the surface."], "reacted_over_the_lowest_intact_in_r²SCAN+rVV10_eV": -0.59, "structures_in_r²SCAN+rVV10": {"surface_cell_ang": [[10.87, 0.0], [0.0, 10.87]], "flat": {"shape": "three-dimensional", "raised_atoms": 0, "distances_between_neighbours_ang": [2.64, 2.86, 2.98, 2.98, 3.11, 3.11], "each_atom's_nearest_in_the_slab_ang": ["Si 2.34, Si 2.34, Si 2.44", "Si 2.35, Si 2.35, Si 2.40", "Si 2.54, Si 2.56, Si 2.56, Si 2.57, Si 2.64", "Si 2.54, Si 2.56, Si 2.56, Si 2.57, Si 2.64", "Si 2.32, Si 2.32, Si 2.59"], "heights_over_the_clean_slab's_highest_atom_but_H_ang": [0.67, 0.47, -0.52, -0.52, 0.75], "largest_move_of_a_slab_atom_but_H_ang": 0.63, "bader_charge_e": -2.18, "atoms'_Hirshfeld_moments_muB": [0.0, 0.0, 0.0, 0.0, 0.0], "moment_of_the_cell_muB": 0.0, "highest_filled_and_lowest_empty_level_on_the_mesh_from_the_vacuum_eV": [-4.96, -4.64], "binding_within_the_cluster_lifted_off_and_frozen_eV": 5.96, "binding_of_that_frozen_cluster_to_the_slab_eV": 16.76, "distance_to_its_periodic_image_ang": 6.3, "atoms_from_its_middle_ang": ["Pd 0.36 -0.36 0.50", "Pd -1.50 1.50 0.30", "Pd -2.40 -1.16 -0.69", "Pd 1.16 2.40 -0.69", "Pd 2.38 -2.38 0.58"], "nearest_slab_atoms_ang": ["Si 1.39 -4.16 -0.53", "Si 4.16 -1.39 -0.54", "Si -0.21 -2.42 -0.46", "Si 2.41 0.21 -0.46", "Si -3.69 1.13 -0.46", "Si -1.13 3.69 -0.46", "Si -2.09 2.09 -1.95", "Si 0.72 -0.72 -1.88", "Si -2.01 -3.55 -1.52", "Si -3.36 -2.08 -2.88", "Si 3.55 2.01 -1.53", "Si 2.08 3.36 -2.88", "Si -4.76 -0.65 -1.56", "Si 0.65 4.76 -1.56", "Si 3.29 -3.29 -1.66"]}, "heaped": {"shape": "three-dimensional", "raised_atoms": 1, "distances_between_neighbours_ang": [2.68, 2.94, 2.94, 3.09, 3.1, 3.2], "each_atom's_nearest_in_the_slab_ang": ["Si 2.53, Si 2.54, Si 2.54, Si 2.55, Si 2.79", "Si 2.34, Si 2.36, Si 2.39", "Si 2.54, Si 2.56, Si 2.58, Si 2.59, Si 2.62", "Si 2.44, Si 2.44, Si 2.49, Si 2.51, Si 2.53, Si 2.59", "Si 2.34, Si 2.36, Si 2.37"], "heights_over_the_clean_slab's_highest_atom_but_H_ang": [-0.48, 0.52, -0.5, -2.81, 0.48], "largest_move_of_a_slab_atom_but_H_ang": 0.49, "bader_charge_e": -2.33, "atoms'_Hirshfeld_moments_muB": [0.0, 0.0, 0.0, 0.0, 0.0], "moment_of_the_cell_muB": 0.0, "highest_filled_and_lowest_empty_level_on_the_mesh_from_the_vacuum_eV": [-5.09, -4.78], "binding_within_the_cluster_lifted_off_and_frozen_eV": 5.93, "binding_of_that_frozen_cluster_to_the_slab_eV": 16.53, "distance_to_its_periodic_image_ang": 6.7, "atoms_from_its_middle_ang": ["Pd 1.13 1.78 0.08", "Pd -1.62 0.78 1.08", "Pd -2.44 -1.86 0.06", "Pd 2.46 0.22 -2.25", "Pd 0.46 -0.92 1.03"], "nearest_slab_atoms_ang": ["Si 0.75 -1.51 -1.21", "Si -1.08 2.97 0.44", "Si -2.04 1.34 -1.17", "Si -0.23 -3.08 0.38", "Si 2.65 -0.56 0.21", "Si -3.78 0.35 0.15", "Si 3.60 1.49 -0.51", "Si 4.87 -0.14 -2.29", "Si 2.07 2.68 -2.10", "Si 0.70 1.32 -3.68", "Si 0.61 4.08 -0.84", "Si 3.55 -1.52 -3.74", "Si -1.93 -4.19 -0.86", "Si -3.41 -2.80 -2.14", "Si -4.91 -1.56 -0.73", "Si 2.09 -0.10 -5.02", "Si 2.15 -2.89 -2.45", "Si -0.69 -0.09 -2.41"]}, "reacted": {"shape": "planar", "distances_between_neighbours_ang": [2.73, 2.75, 2.82, 3.07], "each_atom's_nearest_in_the_slab_ang": ["Si 2.37, Si 2.41, Si 2.44, Si 2.46, Si 2.56", "Si 2.41, Si 2.43, Si 2.44, Si 2.45", "Si 2.31, Si 2.38, Si 2.44, Si 2.58", "Si 2.30, Si 2.30, Si 2.32", "Si 2.38, Si 2.48, Si 2.56, Si 2.56, Si 2.73"], "heights_over_the_clean_slab's_highest_atom_but_H_ang": [0.61, 0.48, 0.49, 0.17, -0.35], "slab_bonds_parted": {"Si–Si": 6}, "largest_move_of_a_slab_atom_but_H_ang": 2.74, "bader_charge_e": -2.98, "atoms'_Hirshfeld_moments_muB": [0.0, 0.0, 0.0, 0.0, 0.0], "moment_of_the_cell_muB": 0.0, "highest_filled_and_lowest_empty_level_on_the_mesh_from_the_vacuum_eV": [-4.9, -4.5], "distance_to_its_periodic_image_ang": 5.5, "atoms_from_its_middle_ang": ["Pd 1.53 -2.03 0.33", "Pd -1.59 0.63 0.20", "Pd -3.20 -1.58 0.21", "Pd 0.54 2.34 -0.11", "Pd 2.72 0.64 -0.63"], "nearest_slab_atoms_ang": ["Si 0.78 0.19 0.66", "Si -1.21 3.66 -0.82", "Si -2.77 -2.02 -2.02", "Si 2.20 2.95 -1.61", "Si -5.05 -2.80 -0.65", "Si -1.03 -0.32 -1.94", "Si 1.31 -4.29 -0.48", "Si -0.83 -1.61 0.79", "Si -3.94 0.81 -0.45", "Si 2.24 -2.61 -1.95", "Si 3.88 -1.56 -0.58", "Si 5.02 0.27 -1.69", "Si 3.58 1.61 -3.03", "Si -3.19 2.79 -1.69"]}}, "lone_adatom": {"binding_against_the_free_atom_eV": {"r²SCAN+rVV10": 4.34, "PBEsol": 4.61, "rev-vdW-DF2": 3.89}, "in_r²SCAN+rVV10": {"each_atom's_nearest_in_the_slab_ang": ["Si 2.36, Si 2.49, Si 2.49, Si 2.53, Si 2.53"], "heights_over_the_clean_slab's_highest_atom_but_H_ang": [-1.3], "largest_move_of_a_slab_atom_but_H_ang": 0.11, "bader_charge_e": -0.44, "atoms'_Hirshfeld_moments_muB": [0.0], "moment_of_the_cell_muB": 0.0, "highest_filled_and_lowest_empty_level_on_the_mesh_from_the_vacuum_eV": [-5.33, -4.85]}}, "free_atom's_unpaired_electrons": {"r²SCAN+rVV10": 0.0, "PBEsol": 0.0, "rev-vdW-DF2": 0.0, "HSE06+D3(BJ)": 0.0}, "bulk_metal_cohesive_energy_eV": {"r²SCAN+rVV10": 4.44, "PBEsol": 4.44, "rev-vdW-DF2": 4.02}, "clean_slab_in_r²SCAN+rVV10": {"band_edges_from_the_vacuum_on_a_2x2_mesh_through_Gamma_eV": [-5.36, -4.98]}, "other_runs": "Those of the lone adatom, the clean slab and the other references are in this pair's record of two atoms, and each smaller cluster's in its own.", "notes_on_the_results": {"doubts": ["The lone adatom lies 1.3 Å below the slab's highest atom but H, and so in the surface or a hollow of it.", "An atom of the heaped cluster of 4 lies 1.7 Å below the slab's highest atom but H, and so in the surface or a hollow of it.", "An atom of the heaped cluster lies 2.8 Å below the slab's highest atom but H, and so in the surface or a hollow of it.", "In r²SCAN+rVV10 the lone adatom has sunk into the surface, while 3 of the 5 atoms of the cluster that the energies use lie over 1.5 Å higher. So its bindings against lone adatoms include the cost of bringing those up, and don't say how atoms bind when they meet on top of the surface.", "The lone adatom is only metastable. A separate search found one that stretches or opens a bond of the surface, and is more strongly bound by 0.67 eV in r²SCAN+rVV10 (13% of its binding).", "With 3, 4 and 5 Pd a reacted structure lies lower in r²SCAN+rVV10, so the intact ones that the energies use are only metastable.", "The program questioned the state or energy of the lone adatom in HSE06+D3(BJ) (dispersion_reference_change), the heaped cluster of 4 in HSE06+D3(BJ) (dispersion_reference_change) and the clean slab in HSE06+D3(BJ) (dispersion_reference_change)."]}, "run_times": ["relaxations with a learned potential, and not DFT, 5 runs (77 atoms): 1 to 21 s each on one shared H100.", "search for a cluster's structures on the learned potential PET-MAD-S v1.6.0 (77 atoms): 679 s on 8 vCPUs (AMD EPYC).", "search for a cluster's structures on the learned potential PET-OMat-S v1.0.0 (77 atoms): 410 s on 8 vCPUs (AMD EPYC).", "r²SCAN+rVV10 points of a first look at a cluster, in the DFT code, 9 runs (77 atoms): 56 to 192 s each on 8 vCPUs (AMD EPYC, AMD EPYC 9755).", "r²SCAN+rVV10 points of a first look at a cluster (first steps chosen on PET-MAD-S v1.6.0, corrected to them), in the DFT code, 14 runs (77 atoms): 69 to 202 s each on 8 vCPUs (AMD EPYC, AMD EPYC 9755, Intel Xeon).", "r²SCAN+rVV10 points of a first look at a cluster (first steps chosen on PET-OMat-S v1.0.0, corrected to them), in the DFT code, 12 runs (77 atoms): 80 to 195 s each on 8 vCPUs (AMD EPYC, AMD EPYC 9755, Intel Xeon).", "r²SCAN+rVV10 points that relax a cluster (first steps chosen on PET-MAD-S v1.6.0, corrected to them), in the DFT code, 3 runs (77 atoms): 91 to 171 s each on 8 vCPUs (AMD EPYC).", "r²SCAN+rVV10 points that relax a cluster (first steps chosen on PET-OMat-S v1.0.0, corrected to them), in the DFT code, 4 runs (77 atoms): 25 to 151 s each on 8 vCPUs (AMD EPYC).", "r²SCAN+rVV10 points that relax a cluster, in the DFT code, 2 runs (77 atoms): 20 to 38 s each on 8 vCPUs (AMD EPYC, Intel Xeon).", "r²SCAN+rVV10 points that relax a cluster, with the search for lower states (first steps chosen on PET-MAD-S v1.6.0, corrected to them), in the DFT code, 2 runs (77 atoms): 612 to 1,529 s each on 16 vCPUs (Intel Xeon).", "r²SCAN+rVV10 points that relax a cluster, with the search for lower states, in the DFT code (77 atoms): 331 s on 16 vCPUs (Intel Xeon).", "r²SCAN+rVV10 points that relax a cluster, with the search for lower states (first steps chosen on PET-OMat-S v1.0.0, corrected to them), in the DFT code, 2 runs (77 atoms): 240 to 273 s each on 16 vCPUs (AMD EPYC, Intel Xeon).", "search for a cluster's structures at the lone adatom's depth, on the learned potential PET-MAD-S v1.6.0 (77 atoms): 128 s on 16 vCPUs (Intel Xeon).", "search for a cluster's structures at the lone adatom's depth, on the learned potential PET-OMat-S v1.0.0 (77 atoms): 103 s on 16 vCPUs (Intel Xeon).", "PBEsol points that relax a cluster, with the search for lower states (first steps chosen on PET-MAD-S v1.6.0, corrected to them), in the DFT code (77 atoms): 1,027 s on 16 vCPUs (Intel Xeon).", "rev-vdW-DF2 points that relax a cluster, with the search for lower states (first steps chosen on PET-MAD-S v1.6.0, corrected to them), in the DFT code (77 atoms): 523 s on 16 vCPUs (Intel Xeon).", "r²SCAN+rVV10 single points of a cluster lifted off its slab, with the search for lower states, in the DFT code, 2 runs (5 atoms): 319 to 385 s each on 8 vCPUs (Intel Xeon).", "PBEsol points that relax a cluster, with the search for lower states (first steps chosen on PET-OMat-S v1.0.0, corrected to them), in the DFT code (77 atoms): 186 s on 16 vCPUs (Intel Xeon).", "rev-vdW-DF2 points that relax a cluster, with the search for lower states (first steps chosen on PET-OMat-S v1.0.0, corrected to them), in the DFT code (77 atoms): 149 s on 16 vCPUs (Intel Xeon)."]}